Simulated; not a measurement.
{"material": "Pa-3 SrN₂O₆(111) on R-3 La₄Ti₃O₁₂(01-12)", "family": "junctions of semiconductors and insulators", "design": {"substrate": "La4Ti3O12", "film": "SrN2O6", "fit": 1}, "method": "One abrupt interface between two stoichiometric slabs in vacuum, at 0 K, with the film strained to the substrate. Indices are on the axes of each space group's standard setting. Each crystal was relaxed beforehand in r²SCAN+rVV10 in VASP. The learned potential PET-MAD ranked its faces and endings, and with D3 chose the arrangement, and but for magnetic metals and some other magnets set the film's thinning and inner displacements and each slab's far face, which DFT holds as they are. r²SCAN+rVV10 in our DFT code (PAW, 480 eV, dipole correction) relaxed up to 6 Å on each side of the interface, and the same atoms of each slab alone, for up to three pairs of endings. The values are those of the pair with the highest work of separation less the cost of its two cuts, which is the potential's less what the bare slabs gain in DFT. Band edges are those of the unstrained bulk crystals in HSE06, plus any spin–orbit shift from r²SCAN in VASP, lined up by the atoms' potentials in each slab's middle, and followed to the interface along any field there.", "check_against_measurements": {"summary": "The valence offsets were compared with published measurements on 103 pairs, whatever face was measured, and the conduction offsets on 40, many of them derived from measured gaps. They were 0.91 and 0.93 eV off (root mean square). Half of the valence offsets were within 0.38 eV, but 19 missed by over 1 eV, and the worst by 3.9 eV. Sorted afterwards, those with a face that is said to be made neutral by a partly filled plane, or with a warning of a field, did no better than predicting no change, and those with a gap of over 6 eV were about 1.2 eV off. The work and the dipole are unchecked. About a fifth of the library was added after this comparison: most of its magnets, ordered alloys and semimetals, every crystal of over 24 atoms, and those with Pr, Nd or a noble gas.", "properties": {"valence offset": {"bar": "missed, with a mean error in a change of 0.92 eV, against a bar of 0.35 and 1.76 for predicting no change", "least_change_taken_as_resolved": "0.95 eV"}, "conduction offset": {"bar": "missed, with a mean error in a change of 0.70 eV, against a bar of 0.35 and 1.42 for predicting no change", "least_change_taken_as_resolved": "0.95 eV"}}}, "known_limit": "Our DFT code often warns that a k-mesh, which is shifted off Γ, lacks the crystal's symmetry. For 107 bulk crystals with that warning, the HSE06 gaps were within 0.1 eV of VASP's. Its effect on the slabs is untested.", "warnings": ["Only those faces of SrN₂O₆ that have small cells were tried, so it may have one of lower energy.", "Nothing tests how far the two crystals would react in time, or whether this interface could be grown. Other faces, endings or oxygen contents can give very different values."], "caution": "Some of these results are doubtful; see the notes after them.", "substrate": {"formula": "La4Ti3O12", "space_group": "R-3", "lattice_lengths_A": [5.55, 5.55, 26.082], "face": "(01-12)", "cells_in_the_ending": 1, "outer_planes_before_relaxing": "LaO, LaO at 0.6 Å, O₂ at 0.9 Å, TiO at 1.3 Å", "on_the_relaxed_bare_face": "each element's outermost atom lies at a depth of 0.0 Å for O, 0.2 Å for La and 1.1 Å for Ti", "hse06_gap_eV": 4.5, "r2scan_rvv10_gap_without_spin_orbit_coupling_eV": 3.38, "spin_orbit_coupling_included": true, "bare_ionisation_energy_eV": 5.39, "bare_electron_affinity_eV": 0.9}, "film": {"formula": "SrN2O6", "space_group": "Pa-3", "lattice_lengths_A": [7.684, 7.684, 7.684], "face": "(111)", "cells_in_the_ending": 1, "outer_planes_before_relaxing": "O₆, N₃ at 0.6 Å, NO₆ at 1.9 Å, Sr₄NO₃ at 2.2 Å", "on_the_relaxed_bare_face": "each element's outermost atom lies at a depth of 0.0 Å for O, 0.6 Å for N and 2.0 Å for Sr", "note": "The lattice lengths are the unstrained crystal's, and the bare levels the strained film's.", "hse06_gap_eV": 5.78, "r2scan_rvv10_gap_without_spin_orbit_coupling_eV": 4.31, "spin_orbit_coupling_included": true, "bare_ionisation_energy_eV": 9.86, "bare_electron_affinity_eV": 4.07}, "fit": "1 cell of SrN₂O₆(111) on 2 of La₄Ti₃O₁₂(01-12), with [10-1] along [20-2-1], in 102.8 Å² and 332 atoms; the film is strained by +2.1% and −1.5% in the plane and +0.6% along its normal", "values": {"valence_offset_eV": -2.83, "conduction_offset_eV": -1.55, "work_of_separation_J_per_m2": 0.39, "shortest_distance_across_A": 2.47, "interface_dipole_eV": 1.63, "alignment": "staggered (type II), with the lower conduction edge in SrN₂O₆ and the higher valence edge in La₄Ti₃O₁₂"}, "standard_errors": {}, "definitions": {"valence_offset_eV": "The film's valence edge less the substrate's.", "conduction_offset_eV": "The film's conduction edge less the substrate's.", "work_of_separation_J_per_m2": "The energy to part the interface into two relaxed slabs, with the film still strained.", "shortest_distance_across_A": "The shortest distance between an atom of the substrate and one of the film.", "interface_dipole_eV": "How far joining raises the film's levels against the substrate's, from where a common vacuum level puts them."}, "search": ["the learned potential PET-MAD, with D3's dispersion, relaxed 32 placings, and has a work of separation of 0.70 J/m² for this one", "La₄Ti₃O₁₂ ends, before relaxing and in one cell of its face, in LaO, LaO at 0.6 Å, O₂ at 0.9 Å, TiO at 1.3 Å", "SrN₂O₆ ends, before relaxing and in one cell of its face, in O₆, N₃ at 0.6 Å, NO₆ at 1.9 Å, Sr₄NO₃ at 2.2 Å"], "other_endings": [], "bonding": "shortest distance across 2.47 Å (Sr–O, the film's atom first); contacts within 1.17 times their covalent radii and 0.7 Å of both atoms' shortest: Sr–O 1.0 per nm² at 2.47 Å, O–Ti 1.0 per nm² at 2.51 Å, O–La 6.8 per nm² at 2.59–2.92 Å, N–La 1.9 per nm² at 3.04–3.10 Å", "structure": {"cell_A": [[5.55, 9.266, 0.0], [-5.55, 9.266, 0.0], [0.0, 0.0, 56.0]], "symbols": "La O O La O O Ti O O Ti O O Ti O O La O O La La O O La O O Ti O O Ti O O Ti O O La O O La La O O La O O Ti O O Ti O O Ti O O La O O La La O O La O O Ti O O Ti O O Ti O O La O O La La O O La O O Ti O O Ti O O Ti O O La O O La La O O La O O Ti O O Ti O O Ti O O La O O La La O O La O O Ti O O Ti O O Ti O O La O O La La O O La O O Ti O O Ti O O Ti O O La O O La O O O O O O N N N O O O N O O O Sr Sr Sr Sr O O O N O O O N N N O O O O O O O O O O O O N N N O O O N O O O Sr Sr Sr Sr O O O N O O O N N N O O O O O O O O O O O O N N N O O O N O O O Sr Sr Sr Sr O O O N O O O N N N O O O O O O O O O O O O N N N O O O N O O O Sr Sr Sr Sr O O O N O O O N N N O O O O O O O O O O O O N N N O O O N O O O Sr Sr Sr Sr O O O N O O O N N N O O O O O O", "substrate_atoms": 152, "positions_from_the_learned_potential_A": [[-0.22, 14.12, 7.78], [2.96, 5.26, 7.61], [-4.19, 9.63, 8.02], [2.85, 7.78, 8.21], [-0.25, 16.37, 8.17], [-1.47, 9.77, 8.45], [0.1, 10.66, 8.66], [1.33, 3.07, 8.52], [-1.3, 12.42, 9.05], [-2.91, 13.52, 9.21], [1.12, 5.41, 9.68], [-1.52, 14.9, 10.04], [0.01, 7.05, 10.04], [1.63, 7.98, 10.2], [0.39, 1.33, 10.47], [-2.73, 10.33, 10.49], [4.3, 8.24, 10.72], [-3.09, 12.95, 11.12], [-0.03, 3.7, 11.24], [2.78, 6.51, 11.9], [0.31, 6.5, 12.01], [-1.53, 11.25, 12.4], [0.0, 9.22, 12.62], [2.41, 8.93, 12.69], [1.17, 2.22, 12.96], [-2.77, 12.42, 13.15], [-1.23, 13.82, 13.19], [1.55, 4.75, 13.71], [0.0, 5.94, 13.83], [4.0, 7.14, 13.94], [1.23, 7.33, 14.46], [2.77, 8.73, 14.51], [-1.17, 9.67, 14.69], [-2.41, 12.22, 14.96], [0.0, 2.66, 15.04], [-4.01, 9.89, 15.29], [-0.32, 14.75, 15.7], [2.77, 5.37, 15.74], [-0.0, 17.44, 16.42], [3.1, 8.06, 16.46], [1.24, 3.66, 16.87], [-2.77, 10.89, 17.13], [-0.37, 10.59, 17.2], [-1.6, 13.14, 17.47], [-0.0, 14.08, 17.66], [1.55, 6.22, 17.7], [-1.23, 15.68, 18.22], [2.77, 7.6, 18.34], [1.23, 8.8, 18.45], [4.0, 8.99, 18.97], [0.0, 1.13, 19.02], [-3.95, 11.33, 19.2], [0.35, 4.61, 19.45], [-2.81, 13.61, 19.55], [-1.25, 11.57, 19.73], [2.45, 7.05, 20.12], [-0.01, 7.04, 20.29], [-2.76, 9.84, 20.94], [0.32, 0.56, 20.97], [-1.55, 14.57, 21.36], [-0.0, 3.21, 21.73], [-3.1, 12.19, 21.68], [1.14, 5.57, 21.95], [2.76, 6.49, 22.14], [4.28, 7.92, 22.08], [1.68, 8.14, 22.45], [-5.46, 9.27, 22.92], [-1.46, 10.37, 23.1], [-4.12, 10.47, 23.52], [-2.86, 12.11, 23.51], [-1.28, 13.03, 23.66], [3.06, 6.44, 23.97], [-0.03, 14.95, 24.08], [1.37, 3.88, 24.0], [-0.2, 17.63, 24.51], [2.95, 8.68, 24.43], [-0.22, 4.86, 7.78], [-2.58, 5.26, 7.61], [1.36, 9.63, 8.02], [-2.7, 7.78, 8.21], [-0.25, 7.11, 8.17], [4.08, 9.77, 8.45], [0.1, 1.4, 8.66], [1.33, 12.34, 8.52], [-1.3, 3.15, 9.05], [2.64, 13.52, 9.21], [1.12, 14.67, 9.68], [-1.52, 5.64, 10.04], [0.01, 16.32, 10.04], [-3.92, 7.98, 10.2], [0.39, 10.6, 10.47], [2.82, 10.33, 10.49], [-1.25, 8.24, 10.72], [2.46, 12.95, 11.12], [-0.03, 12.97, 11.24], [-2.77, 6.51, 11.9], [0.31, 15.77, 12.01], [4.02, 11.25, 12.4], [0.0, 18.49, 12.62], [-3.14, 8.93, 12.69], [1.17, 11.48, 12.96], [2.77, 12.42, 13.15], [-1.23, 4.56, 13.19], [1.55, 14.01, 13.71], [0.0, 15.21, 13.83], [-1.55, 7.14, 13.94], [-4.32, 7.33, 14.46], [-2.77, 8.73, 14.51], [4.38, 9.67, 14.69], [3.14, 12.22, 14.96], [0.0, 11.93, 15.04], [1.54, 9.89, 15.29], [-0.32, 5.48, 15.7], [-2.77, 5.37, 15.74], [-0.0, 8.17, 16.42], [-2.45, 8.06, 16.46], [1.24, 12.92, 16.87], [2.77, 10.89, 17.13], [-0.37, 1.32, 17.2], [-1.6, 3.88, 17.47], [-0.0, 4.82, 17.66], [1.55, 15.48, 17.7], [-1.23, 6.41, 18.22], [-2.77, 7.6, 18.34], [-4.32, 8.8, 18.45], [-1.55, 8.99, 18.97], [0.0, 10.39, 19.02], [1.6, 11.33, 19.2], [0.37, 13.87, 19.45], [2.77, 13.59, 19.59], [-1.24, 2.3, 19.78], [-3.1, 7.04, 20.13], [-0.01, 16.3, 20.29], [2.79, 9.84, 20.93], [0.31, 9.84, 21.0], [-1.55, 5.31, 21.42], [-0.1, 12.48, 21.66], [2.31, 12.21, 21.7], [1.13, 14.81, 22.0], [-2.81, 6.5, 22.15], [-1.26, 7.9, 22.1], [-3.91, 8.13, 22.45], [0.11, 9.25, 22.95], [4.04, 10.4, 23.08], [1.43, 10.45, 23.65], [2.65, 12.12, 23.49], [-1.32, 3.74, 23.64], [-2.55, 6.46, 24.0], [-0.12, 5.75, 24.03], [1.46, 13.15, 24.29], [-0.14, 8.22, 24.5], [-2.61, 8.74, 24.46], [0.65, 13.22, 48.28], [0.76, 1.52, 48.26], [1.22, 7.31, 48.26], [-3.61, 8.98, 48.38], [-0.95, 7.24, 48.33], [1.75, 15.08, 48.39], [-4.2, 9.82, 47.72], [0.1, 7.29, 47.7], [1.23, 14.18, 47.75], [0.06, 7.32, 46.43], [1.29, 14.24, 46.47], [-4.23, 9.71, 46.45], [-2.81, 13.48, 46.48], [-2.68, 12.24, 46.45], [1.6, 4.74, 46.47], [-1.8, 14.22, 46.49], [-2.82, 7.33, 46.41], [-0.02, 12.05, 46.1], [0.01, 2.63, 46.08], [2.63, 7.33, 46.11], [2.82, 11.71, 46.45], [3.78, 9.77, 46.39], [1.62, 9.91, 46.37], [2.74, 10.47, 46.41], [-0.22, 16.62, 45.99], [-1.35, 9.73, 45.94], [-1.38, 4.92, 45.92], [-1.78, 4.77, 44.74], [-0.12, 16.95, 44.79], [-1.06, 9.45, 44.75], [-2.48, 5.64, 44.2], [-4.55, 7.77, 44.25], [-1.53, 8.43, 44.21], [-0.28, 10.19, 44.11], [-1.46, 3.73, 44.1], [4.4, 7.94, 44.11], [0.24, 1.25, 43.87], [1.29, 7.73, 43.89], [1.07, 12.89, 43.91], [2.36, 5.84, 43.8], [-1.1, 13.01, 43.78], [1.46, 3.03, 43.78], [1.65, 6.72, 43.25], [0.03, 13.11, 43.24], [0.99, 2.01, 43.23], [0.13, 13.44, 42.05], [-4.27, 11.01, 42.05], [1.3, 6.59, 42.06], [2.72, 10.31, 41.92], [2.58, 9.07, 41.91], [1.71, 11.06, 41.93], [3.87, 10.81, 41.93], [-2.81, 13.43, 41.74], [-0.04, 18.07, 41.74], [-0.04, 8.79, 41.75], [2.73, 13.43, 41.74], [-2.66, 8.52, 41.58], [-1.8, 6.53, 41.56], [-3.95, 6.78, 41.56], [-2.8, 7.28, 41.57], [-0.21, 4.17, 41.44], [-1.36, 15.86, 41.44], [-1.36, 11.01, 41.42], [-1.73, 10.93, 40.22], [-0.06, 4.5, 40.24], [-1.13, 15.59, 40.23], [-2.28, 11.9, 39.66], [1.06, 4.44, 39.7], [-1.74, 14.66, 39.66], [-0.28, 16.26, 39.59], [-1.54, 9.87, 39.58], [-1.06, 4.88, 39.58], [0.2, 7.51, 39.43], [1.48, 13.91, 39.44], [-4.56, 9.64, 39.45], [2.21, 11.87, 39.36], [4.42, 10.06, 39.33], [1.66, 9.11, 39.36], [1.66, 12.84, 38.8], [-0.01, 0.75, 38.79], [1.05, 8.18, 38.79], [0.13, 1.09, 37.58], [1.28, 7.92, 37.58], [1.3, 12.76, 37.6], [-2.83, 7.22, 37.46], [-2.97, 5.98, 37.44], [-3.84, 7.97, 37.46], [-1.68, 7.73, 37.47], [2.74, 10.34, 37.28], [-0.04, 5.71, 37.28], [-0.04, 14.97, 37.28], [-2.82, 10.34, 37.28], [2.89, 5.43, 37.12], [-1.8, 12.71, 37.09], [1.6, 3.69, 37.09], [-2.8, 13.46, 37.1], [-0.21, 10.35, 36.98], [-1.36, 3.5, 36.97], [4.19, 7.92, 36.96], [3.82, 7.84, 35.76], [-0.06, 10.68, 35.78], [-1.13, 3.24, 35.77], [3.27, 8.81, 35.2], [1.06, 10.62, 35.23], [3.81, 11.57, 35.2], [-0.28, 3.91, 35.13], [4.01, 6.78, 35.11], [-1.06, 11.06, 35.12], [0.2, 13.69, 34.97], [-4.07, 10.82, 34.98], [0.99, 6.55, 34.99], [-3.34, 8.78, 34.9], [-1.13, 6.97, 34.87], [1.66, 15.29, 34.9], [-3.89, 9.76, 34.34], [-0.01, 6.93, 34.32], [1.05, 14.36, 34.33], [0.13, 7.26, 33.12], [1.28, 14.09, 33.12], [-4.25, 9.67, 33.14], [-2.83, 13.4, 33.0], [-2.97, 12.16, 32.98], [1.71, 4.88, 33.0], [-1.68, 13.9, 33.0], [-2.81, 7.25, 32.82], [-0.04, 11.89, 32.82], [-0.04, 2.62, 32.82], [2.73, 7.25, 32.82], [2.89, 11.61, 32.66], [3.75, 9.62, 32.63], [1.6, 9.87, 32.63], [2.75, 10.37, 32.64], [-0.21, 16.53, 32.52], [-1.36, 9.68, 32.51], [-1.36, 4.83, 32.5], [-1.68, 4.71, 31.31], [-0.13, 16.77, 31.31], [-1.18, 9.53, 31.29], [-2.32, 5.62, 30.71], [-4.56, 7.64, 30.74], [-1.62, 8.52, 30.68], [-0.51, 10.39, 30.65], [-1.35, 3.69, 30.67], [4.37, 7.61, 30.62], [-0.05, 1.1, 30.38], [1.53, 8.1, 30.29], [0.99, 12.79, 30.46], [1.98, 5.98, 30.41], [-1.13, 13.18, 30.23], [1.35, 2.75, 30.42], [1.47, 6.95, 29.81], [0.02, 13.22, 29.77], [0.83, 1.78, 29.82], [0.24, 13.66, 28.62], [-4.34, 10.75, 28.66], [0.9, 6.77, 28.7], [2.72, 10.29, 27.7], [2.48, 9.14, 27.24], [1.77, 11.01, 28.08], [3.89, 10.7, 27.8], [2.42, 4.14, 28.49], [-0.15, 17.76, 28.44], [-0.08, 9.14, 28.43], [2.79, 13.41, 28.57], [-3.46, 8.47, 27.11], [-1.64, 7.33, 27.48], [-3.56, 6.6, 28.18], [-2.87, 7.45, 27.59], [-0.17, 4.05, 28.13], [3.72, 6.4, 28.09], [-1.53, 11.41, 27.94], [-1.79, 11.07, 26.75], [-0.23, 4.63, 27.01], [-1.25, 15.25, 27.05], [-2.71, 11.61, 26.13], [0.8, 5.09, 26.51], [-1.58, 14.2, 26.51], [-0.31, 15.95, 26.58], [-1.12, 10.13, 26.25], [-1.34, 4.74, 26.44]], "relaxed_positions_A": [[-0.22, 14.12, 7.78], [2.96, 5.26, 7.61], [-4.19, 9.63, 8.02], [2.85, 7.78, 8.21], [-0.25, 16.37, 8.17], [-1.47, 9.77, 8.45], [0.1, 10.66, 8.66], [1.33, 3.07, 8.52], [-1.3, 12.42, 9.05], [-2.91, 13.52, 9.21], [1.12, 5.41, 9.68], [-1.52, 14.9, 10.04], [0.01, 7.05, 10.04], [1.63, 7.98, 10.2], [0.39, 1.33, 10.47], [-2.73, 10.33, 10.49], [4.3, 8.24, 10.72], [-3.09, 12.95, 11.12], [-0.03, 3.7, 11.24], [2.78, 6.51, 11.9], [0.31, 6.5, 12.01], [-1.53, 11.25, 12.4], [0.0, 9.22, 12.62], [2.41, 8.93, 12.69], [1.17, 2.22, 12.96], [-2.77, 12.42, 13.15], [-1.23, 13.82, 13.19], [1.55, 4.75, 13.71], [0.0, 5.94, 13.83], [4.0, 7.14, 13.94], [1.23, 7.33, 14.46], [2.77, 8.73, 14.51], [-1.17, 9.67, 14.69], [-2.41, 12.22, 14.96], [0.0, 2.66, 15.04], [-4.01, 9.89, 15.29], [-0.32, 14.75, 15.7], [2.77, 5.37, 15.74], [0.0, 17.44, 16.42], [3.1, 8.06, 16.46], [1.24, 3.66, 16.87], [-2.77, 10.89, 17.13], [-0.37, 10.59, 17.2], [-1.6, 13.14, 17.47], [0.0, 14.08, 17.66], [1.55, 6.22, 17.7], [-1.23, 15.68, 18.22], [2.77, 7.6, 18.34], [1.23, 8.8, 18.45], [4.0, 8.99, 18.97], [0.0, 1.13, 19.02], [-3.95, 11.33, 19.2], [0.35, 4.61, 19.46], [-2.81, 13.61, 19.52], [-1.26, 11.54, 19.73], [2.51, 7.1, 20.17], [0.01, 7.05, 20.25], [-2.78, 9.81, 20.92], [0.3, 0.55, 21.05], [-1.51, 14.59, 21.4], [0.01, 3.21, 21.7], [-3.09, 12.18, 21.67], [1.19, 5.53, 21.87], [2.77, 6.46, 22.13], [4.33, 7.89, 22.27], [1.61, 8.09, 22.47], [-5.47, 9.3, 22.98], [-1.47, 10.36, 23.06], [-4.11, 10.47, 23.56], [-2.85, 12.12, 23.5], [-1.23, 13.0, 23.63], [3.0, 6.4, 23.99], [-0.03, 14.94, 23.93], [1.4, 3.9, 23.96], [-0.24, 17.84, 24.84], [2.89, 8.65, 24.39], [-0.22, 4.86, 7.78], [-2.58, 5.26, 7.61], [1.36, 9.63, 8.02], [-2.7, 7.78, 8.21], [-0.25, 7.11, 8.17], [4.08, 9.77, 8.45], [0.1, 1.4, 8.66], [1.33, 12.34, 8.52], [-1.3, 3.15, 9.05], [2.64, 13.52, 9.21], [1.12, 14.67, 9.68], [-1.52, 5.64, 10.04], [0.01, 16.32, 10.04], [-3.92, 7.98, 10.2], [0.39, 10.6, 10.47], [2.82, 10.33, 10.49], [-1.25, 8.24, 10.72], [2.46, 12.95, 11.12], [-0.03, 12.97, 11.24], [-2.77, 6.51, 11.9], [0.31, 15.77, 12.01], [4.02, 11.25, 12.4], [0.0, 18.49, 12.62], [-3.14, 8.93, 12.69], [1.17, 11.48, 12.96], [2.77, 12.42, 13.15], [-1.23, 4.56, 13.19], [1.55, 14.01, 13.71], [0.0, 15.21, 13.83], [-1.55, 7.14, 13.94], [-4.32, 7.33, 14.46], [-2.77, 8.73, 14.51], [4.38, 9.67, 14.69], [3.14, 12.22, 14.96], [0.0, 11.93, 15.04], [1.54, 9.89, 15.29], [-0.32, 5.48, 15.7], [-2.77, 5.37, 15.74], [0.0, 8.17, 16.42], [-2.45, 8.06, 16.46], [1.24, 12.92, 16.87], [2.77, 10.89, 17.13], [-0.37, 1.32, 17.2], [-1.6, 3.88, 17.47], [0.0, 4.82, 17.66], [1.55, 15.48, 17.7], [-1.23, 6.41, 18.22], [-2.77, 7.6, 18.34], [-4.32, 8.8, 18.45], [-1.55, 8.99, 18.97], [0.0, 10.39, 19.02], [1.6, 11.33, 19.2], [0.36, 13.88, 19.47], [2.78, 13.59, 19.55], [-1.24, 2.28, 19.79], [-3.1, 7.1, 20.19], [-0.02, 16.31, 20.28], [2.8, 9.85, 20.92], [0.32, 9.83, 21.02], [-1.52, 5.32, 21.43], [-0.08, 12.44, 21.58], [2.33, 12.22, 21.72], [1.19, 14.74, 21.96], [-2.79, 6.48, 22.14], [-1.25, 7.88, 22.18], [-4.0, 8.07, 22.58], [0.12, 9.29, 22.94], [4.03, 10.41, 23.1], [1.41, 10.45, 23.63], [2.69, 12.14, 23.52], [-1.28, 3.76, 23.64], [-2.54, 6.44, 24.0], [-0.08, 5.86, 23.88], [1.56, 13.14, 24.46], [-0.12, 8.27, 24.62], [-2.57, 8.71, 24.4], [0.52, 13.34, 47.83], [0.63, 1.65, 47.81], [1.09, 7.44, 47.81], [-3.74, 9.1, 47.93], [-1.08, 7.37, 47.88], [1.62, 15.2, 47.94], [-4.33, 9.95, 47.27], [-0.03, 7.42, 47.25], [1.1, 14.31, 47.3], [-0.07, 7.45, 45.98], [1.16, 14.37, 46.02], [-4.36, 9.83, 46.0], [-2.94, 13.61, 46.03], [-2.81, 12.37, 46.0], [1.47, 4.86, 46.02], [-1.92, 14.34, 46.04], [-2.95, 7.45, 45.96], [-0.15, 12.17, 45.65], [-0.12, 2.76, 45.63], [2.5, 7.46, 45.66], [2.69, 11.83, 46.0], [3.65, 9.9, 45.94], [1.49, 10.03, 45.92], [2.61, 10.59, 45.96], [-0.35, 16.75, 45.54], [-1.48, 9.86, 45.48], [-1.51, 5.04, 45.47], [-1.91, 4.89, 44.29], [-0.25, 17.08, 44.34], [-1.19, 9.57, 44.3], [-2.61, 5.76, 43.75], [-4.68, 7.89, 43.8], [-1.66, 8.56, 43.76], [-0.41, 10.32, 43.66], [-1.59, 3.86, 43.65], [4.27, 8.07, 43.66], [0.11, 1.37, 43.42], [1.16, 7.85, 43.44], [0.94, 13.01, 43.46], [2.23, 5.97, 43.35], [-1.23, 13.13, 43.33], [1.33, 3.15, 43.33], [1.52, 6.84, 42.8], [-0.1, 13.24, 42.79], [0.86, 2.13, 42.78], [-0.0, 13.57, 41.6], [-4.4, 11.13, 41.6], [1.17, 6.71, 41.61], [2.59, 10.43, 41.47], [2.45, 9.2, 41.45], [1.58, 11.18, 41.48], [3.74, 10.94, 41.48], [-2.94, 13.56, 41.29], [-0.17, 18.19, 41.29], [-0.17, 8.92, 41.3], [2.6, 13.55, 41.29], [-2.79, 8.65, 41.13], [-1.92, 6.66, 41.11], [-4.08, 6.91, 41.11], [-2.93, 7.41, 41.11], [-0.34, 4.3, 40.99], [-1.49, 15.98, 40.99], [-1.49, 11.13, 40.97], [-1.86, 11.05, 39.77], [-0.19, 4.63, 39.79], [-1.26, 15.72, 39.78], [-2.41, 12.03, 39.21], [0.93, 4.57, 39.24], [-1.87, 14.79, 39.21], [-0.41, 16.38, 39.14], [-1.67, 9.99, 39.13], [-1.19, 5.0, 39.13], [0.07, 7.64, 38.98], [1.35, 14.03, 38.99], [-4.69, 9.77, 39.0], [2.08, 12.0, 38.91], [4.29, 10.19, 38.88], [1.53, 9.24, 38.91], [1.53, 12.97, 38.35], [-0.14, 0.88, 38.34], [0.92, 8.31, 38.34], [-0.0, 1.21, 37.13], [1.15, 8.04, 37.13], [1.17, 12.89, 37.15], [-2.96, 7.35, 37.01], [-3.1, 6.11, 36.99], [-3.97, 8.09, 37.01], [-1.81, 7.85, 37.01], [2.61, 10.47, 36.83], [-0.17, 5.84, 36.83], [-0.17, 15.1, 36.83], [-2.94, 10.46, 36.83], [2.76, 5.56, 36.67], [-1.92, 12.83, 36.64], [1.47, 3.82, 36.64], [-2.93, 13.59, 36.65], [-0.34, 10.48, 36.53], [-1.49, 3.63, 36.52], [4.06, 8.04, 36.51], [3.69, 7.97, 35.3], [-0.19, 10.8, 35.32], [-1.26, 3.36, 35.31], [3.14, 8.94, 34.75], [0.93, 10.74, 34.78], [3.68, 11.7, 34.75], [-0.41, 4.03, 34.68], [3.88, 6.9, 34.66], [-1.19, 11.18, 34.67], [0.07, 13.82, 34.52], [-4.2, 10.94, 34.53], [0.86, 6.68, 34.54], [-3.47, 8.91, 34.45], [-1.26, 7.1, 34.42], [1.53, 15.41, 34.45], [-4.02, 9.88, 33.89], [-0.14, 7.05, 33.87], [0.92, 14.48, 33.88], [-0.0, 7.39, 32.67], [1.15, 14.22, 32.67], [-4.38, 9.8, 32.68], [-2.96, 13.52, 32.55], [-3.1, 12.28, 32.53], [1.58, 5.0, 32.55], [-1.81, 14.03, 32.55], [-2.94, 7.38, 32.37], [-0.17, 12.01, 32.36], [-0.17, 2.74, 32.37], [2.6, 7.37, 32.36], [2.76, 11.73, 32.21], [3.62, 9.74, 32.18], [1.47, 10.0, 32.18], [2.62, 10.5, 32.19], [-0.34, 16.65, 32.07], [-1.49, 9.8, 32.06], [-1.49, 4.95, 32.04], [-1.89, 4.81, 30.87], [-0.19, 16.98, 30.86], [-1.22, 9.57, 30.86], [-2.61, 5.68, 30.34], [-4.59, 7.96, 30.42], [-1.63, 8.53, 30.3], [-0.52, 10.39, 30.22], [-1.57, 3.79, 30.22], [4.37, 7.82, 30.12], [-0.29, 1.26, 29.78], [1.43, 8.16, 30.02], [0.97, 12.8, 30.13], [2.05, 6.08, 30.07], [-1.18, 13.15, 30.08], [1.19, 2.83, 30.07], [1.52, 7.04, 29.46], [-0.05, 13.28, 29.56], [0.66, 1.93, 29.35], [0.09, 13.89, 28.48], [-4.44, 11.01, 28.19], [1.07, 6.87, 28.32], [2.68, 10.56, 27.35], [2.59, 9.31, 27.13], [1.68, 11.17, 27.79], [3.75, 11.15, 27.16], [2.41, 4.23, 28.18], [-0.11, 18.06, 27.3], [-0.07, 9.18, 27.89], [2.61, 13.64, 27.98], [-2.85, 8.74, 27.25], [-1.58, 7.07, 27.86], [-3.72, 6.9, 28.0], [-2.71, 7.55, 27.71], [-0.24, 4.3, 27.94], [3.69, 6.66, 27.49], [-1.5, 11.52, 27.75], [-1.74, 11.27, 26.53], [-0.2, 4.84, 26.8], [-1.15, 15.21, 26.74], [-2.75, 11.75, 25.98], [0.89, 5.18, 26.31], [-1.53, 14.13, 26.3], [-0.01, 15.63, 26.43], [-0.99, 10.48, 25.93], [-1.27, 5.02, 26.18]], "largest_force_eV_per_A": 0.428}, "notes_on_the_results": {"warnings": ["In the joined cell, through much of the slab of SrN₂O₆, some distances between neighbours have changed by about 0.4 Å beyond any strain, so it may no longer have the structure that is named.", "Relaxation hadn't settled in the joined cell (0.43 eV/Å)."]}, "run_times": ["structure search with the learned potential PET-MAD and D3 (332 atoms): 3,086 s on 16 vCPUs (AMD EPYC).", "r²SCAN+rVV10 potentials and edges of a bulk crystal in our DFT code, 2 runs (19 to 36 atoms): 6 to 8 s each on 16 vCPUs (AMD EPYC).", "HSE06 band edges of a bulk crystal in our DFT code, 2 runs (19 to 36 atoms): 15 to 16 s each on 60 vCPUs (AMD EPYC).", "r²SCAN+rVV10 relaxation of a slab in our DFT code, 5 runs (152 to 332 atoms): 115 to 3,721 s each on 16 vCPUs (AMD EPYC, Intel Xeon).", "r²SCAN+rVV10 single point of a slab in our DFT code, 3 runs (152 to 332 atoms): 97 to 400 s each on 16 vCPUs (Intel Xeon)."]}